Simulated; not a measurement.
{"material": "R3m MoS₂(0001) on P4mm PbTiO₃(100)", "family": "junctions of semiconductors and insulators", "design": {"substrate": "PbTiO3", "film": "MoS2 R3m", "fit": 1}, "method": "One abrupt interface between two stoichiometric slabs in vacuum, at 0 K, with the film strained to the substrate. Indices are on the axes of each space group's standard setting. Each crystal was relaxed beforehand in r²SCAN+rVV10 in VASP. The learned potential PET-MAD ranked its faces and endings, and with D3 chose the arrangement, and but for magnetic metals and some other magnets set the film's thinning and inner displacements and each slab's far face, which DFT holds as they are. r²SCAN+rVV10 in our DFT code (PAW, 480 eV, dipole correction) relaxed up to 6 Å on each side of the interface, and the same atoms of each slab alone, for up to three pairs of endings. The values are those of the pair with the highest work of separation less the cost of its two cuts, which is the potential's less what the bare slabs gain in DFT. Band edges are those of the unstrained bulk crystals in HSE06, plus any spin–orbit shift from r²SCAN in VASP, lined up by the atoms' potentials in each slab's middle, and followed to the interface along any field there.", "check_against_measurements": {"summary": "The valence offsets were compared with published measurements on 103 pairs, whatever face was measured, and the conduction offsets on 40, many of them derived from measured gaps. They were 0.91 and 0.93 eV off (root mean square). Half of the valence offsets were within 0.38 eV, but 19 missed by over 1 eV, and the worst by 3.9 eV. Sorted afterwards, those with a face that is said to be made neutral by a partly filled plane, or with a warning of a field, did no better than predicting no change, and those with a gap of over 6 eV were about 1.2 eV off. The work and the dipole are unchecked. About a fifth of the library was added after this comparison: most of its magnets, ordered alloys and semimetals, every crystal of over 24 atoms, and those with Pr, Nd or a noble gas.", "properties": {"valence offset": {"bar": "missed, with a mean error in a change of 0.92 eV, against a bar of 0.35 and 1.76 for predicting no change", "least_change_taken_as_resolved": "0.95 eV"}, "conduction offset": {"bar": "missed, with a mean error in a change of 0.70 eV, against a bar of 0.35 and 1.42 for predicting no change", "least_change_taken_as_resolved": "0.95 eV"}}}, "known_limit": "Our DFT code often warns that a k-mesh, which is shifted off Γ, lacks the crystal's symmetry. For 107 bulk crystals with that warning, the HSE06 gaps were within 0.1 eV of VASP's. Its effect on the slabs is untested.", "warnings": ["Nothing tests how far the two crystals would react in time, or whether this interface could be grown. Other faces, endings or oxygen contents can give very different values."], "substrate": {"formula": "PbTiO3", "space_group": "P4mm", "lattice_lengths_A": [3.895, 3.895, 4.133], "face": "(100)", "cells_in_the_ending": 1, "outer_planes_before_relaxing": "TiO₂, PbO at 1.9 Å", "on_the_relaxed_bare_face": "each element's outermost atom lies at a depth of 0.0 Å for O, 0.2 Å for Ti and 1.8 Å for Pb", "hse06_gap_eV": 2.86, "r2scan_rvv10_gap_without_spin_orbit_coupling_eV": 2.0, "spin_orbit_coupling_included": true, "bare_ionisation_energy_eV": 6.13, "bare_electron_affinity_eV": 3.27}, "film": {"formula": "MoS2", "space_group": "R3m", "lattice_lengths_A": [3.178, 3.178, 18.608], "face": "(0001)", "cells_in_the_ending": 1, "outer_planes_before_relaxing": "S, Mo at 1.6 Å", "on_the_relaxed_bare_face": "each element's outermost atom lies at a depth of 0.0 Å for S and 1.5 Å for Mo", "note": "The lattice lengths are the unstrained crystal's, and the bare levels the strained film's.", "hse06_gap_eV": 1.41, "r2scan_rvv10_gap_without_spin_orbit_coupling_eV": 1.02, "spin_orbit_coupling_included": true, "bare_ionisation_energy_eV": 5.78, "bare_electron_affinity_eV": 4.37}, "fit": "9 cells of MoS₂(0001) on 5 of PbTiO₃(100), with [10-10] along [011], in 80.5 Å² and 233 atoms; the film is strained by +4.8% and −2.4% in the plane and −0.1% along its normal", "values": {"valence_offset_eV": 0.11, "conduction_offset_eV": -1.34, "work_of_separation_J_per_m2": 0.52, "shortest_distance_across_A": 2.83, "interface_dipole_eV": -0.24, "alignment": "between types I and II, as the two valence edges are nearly level"}, "standard_errors": {}, "definitions": {"valence_offset_eV": "The film's valence edge less the substrate's.", "conduction_offset_eV": "The film's conduction edge less the substrate's.", "work_of_separation_J_per_m2": "The energy to part the interface into two relaxed slabs, with the film still strained.", "shortest_distance_across_A": "The shortest distance between an atom of the substrate and one of the film.", "interface_dipole_eV": "How far joining raises the film's levels against the substrate's, from where a common vacuum level puts them."}, "search": ["the learned potential PET-MAD, with D3's dispersion, relaxed 32 placings of 2 pairs of endings, and has a work of separation of 0.64 J/m² for this one", "PbTiO₃ ends, before relaxing and in one cell of its face, in TiO₂, PbO at 1.9 Å", "MoS₂ ends, before relaxing and in one cell of its face, in S, Mo at 1.6 Å"], "other_endings": ["in the same DFT with PbTiO₃ ending in PbO, TiO₂ at 1.9 Å, which ranks 0.14 J/m² behind: valence offset −0.44 eV, conduction offset −1.89 eV, dipole +0.21 eV and work of separation 0.38 J/m², with a bare ionisation energy of 5.13 eV for PbTiO₃ and S–Pb nearest across (its joined cell's furthest atom, of Pb, moved 0.20 Å)"], "bonding": "shortest distance across 2.83 Å (S–Ti, the film's atom first); contacts within 1.17 times their covalent radii and 0.7 Å of both atoms' shortest: S–Ti 5.0 per nm² at 2.83–3.06 Å", "structure": {"cell_A": [[3.895, 4.133, 0.0], [-11.686, 8.266, 0.0], [0.0, 0.0, 56.0]], "symbols": "Pb O Ti O O Pb O Ti O O Pb O Ti O O Pb O Ti O O Pb O Ti O O Pb O Ti O O Pb O Ti O O Pb O Ti O O Pb O Ti O O Pb O Ti O O Pb O Ti O O Pb O Ti O O Pb O Ti O O Pb O Ti O O Pb O Ti O O Pb O Ti O O Pb O Ti O O Pb O Ti O O Pb O Ti O O Pb O Ti O O Pb O Ti O O Pb O Ti O O Pb O Ti O O Pb O Ti O O Pb O Ti O O S Mo S S Mo S S Mo S S Mo S S Mo S S Mo S S Mo S S Mo S S Mo S S Mo S S Mo S S Mo S S Mo S S Mo S S Mo S S Mo S S Mo S S Mo S S Mo S S Mo S S Mo S S Mo S S Mo S S Mo S S Mo S S Mo S S Mo S S Mo S S Mo S S Mo S S Mo S S Mo S S Mo S S Mo S S Mo S S Mo S", "substrate_atoms": 125, "positions_from_the_learned_potential_A": [[-7.78, 8.09, 7.16], [-5.85, 10.85, 7.14], [-5.84, 10.48, 8.99], [-5.85, 8.7, 9.0], [-7.79, 10.84, 9.02], [-7.78, 8.25, 11.02], [-5.85, 10.82, 11.0], [-5.84, 10.5, 12.93], [-5.84, 8.71, 12.93], [-7.79, 10.81, 12.93], [-7.79, 8.28, 14.88], [-5.84, 10.81, 14.88], [-5.84, 10.5, 16.82], [-5.84, 8.71, 16.82], [-7.79, 10.81, 16.82], [-7.79, 8.28, 18.77], [-5.84, 10.81, 18.77], [-5.84, 10.49, 20.7], [-5.84, 8.73, 20.7], [-7.79, 10.82, 20.71], [-7.76, 8.34, 22.83], [-5.83, 10.79, 22.66], [-5.84, 10.51, 24.49], [-5.85, 8.75, 24.52], [-7.8, 10.76, 24.57], [-3.89, 3.96, 7.16], [-1.95, 6.71, 7.14], [-1.94, 6.35, 8.99], [-1.95, 4.57, 9.0], [-3.9, 6.71, 9.02], [-3.89, 4.12, 11.02], [-1.95, 6.69, 11.0], [-1.95, 6.36, 12.93], [-1.95, 4.58, 12.93], [-3.9, 6.68, 12.93], [-3.9, 4.15, 14.88], [-1.95, 6.68, 14.88], [-1.95, 6.36, 16.82], [-1.95, 4.58, 16.82], [-3.9, 6.68, 16.82], [-3.9, 4.15, 18.77], [-1.95, 6.68, 18.77], [-1.95, 6.36, 20.7], [-1.95, 4.59, 20.7], [-3.9, 6.68, 20.7], [-3.88, 4.2, 22.81], [-1.94, 6.65, 22.66], [-1.94, 6.38, 24.5], [-1.95, 4.61, 24.55], [-3.91, 6.64, 24.58], [-3.89, 8.09, 7.16], [-5.85, 6.71, 7.14], [-5.84, 6.35, 8.99], [-5.85, 4.57, 9.0], [-7.79, 6.71, 9.02], [-3.89, 8.25, 11.02], [-5.85, 6.69, 11.0], [-5.84, 6.36, 12.93], [-5.84, 4.58, 12.93], [-7.79, 6.68, 12.93], [-3.9, 8.28, 14.88], [-5.84, 6.68, 14.88], [-5.84, 6.36, 16.82], [-5.84, 4.58, 16.82], [-7.79, 6.68, 16.82], [-3.9, 8.28, 18.77], [-5.84, 6.68, 18.77], [-5.85, 6.35, 20.7], [-5.84, 4.59, 20.7], [-7.79, 6.68, 20.69], [-3.91, 8.32, 22.81], [-5.86, 6.64, 22.67], [-5.83, 6.33, 24.51], [-5.84, 4.57, 24.53], [-7.78, 6.64, 24.63], [-7.78, 12.23, 7.16], [1.95, 2.58, 7.14], [1.95, 2.21, 8.99], [-9.74, 8.7, 9.0], [-0.0, 2.58, 9.02], [-7.78, 12.38, 11.02], [1.94, 2.56, 11.0], [1.95, 2.23, 12.93], [-9.74, 8.71, 12.93], [-0.0, 2.54, 12.93], [-0.0, 0.02, 14.88], [1.95, 2.54, 14.88], [1.95, 2.23, 16.82], [-9.74, 8.71, 16.82], [-0.0, 2.54, 16.82], [-0.0, 0.02, 18.77], [1.95, 2.54, 18.77], [1.94, 2.22, 20.7], [-9.74, 8.72, 20.69], [-0.0, 2.54, 20.69], [-0.0, 0.06, 22.78], [1.93, 2.51, 22.65], [1.95, 2.22, 24.5], [-9.74, 8.73, 24.55], [-0.01, 2.51, 24.6], [0.01, 3.96, 7.16], [-1.95, 2.58, 7.14], [-1.94, 2.21, 8.99], [1.94, 4.57, 9.0], [-0.0, 6.71, 9.02], [0.01, 4.12, 11.02], [-1.95, 2.56, 11.0], [-1.95, 2.23, 12.93], [1.95, 4.58, 12.93], [-0.0, 6.68, 12.93], [-0.0, 4.15, 14.88], [-1.95, 2.54, 14.88], [-1.95, 2.23, 16.82], [1.95, 4.58, 16.82], [-0.0, 6.68, 16.82], [-0.0, 4.15, 18.77], [-1.95, 2.54, 18.77], [-1.95, 2.23, 20.7], [1.95, 4.59, 20.7], [0.0, 6.68, 20.7], [0.0, 4.2, 22.82], [-1.95, 2.52, 22.67], [-1.94, 2.2, 24.49], [1.95, 4.57, 24.5], [0.01, 6.62, 24.62], [-2.56, 7.03, 48.86], [-3.84, 5.65, 47.31], [-2.56, 7.03, 45.77], [-2.91, 8.85, 42.74], [-4.18, 7.47, 41.19], [-2.91, 8.85, 39.65], [-4.2, 7.47, 36.54], [-2.45, 7.01, 35.0], [-4.2, 7.48, 33.45], [-2.39, 7.0, 30.44], [-3.66, 5.61, 28.89], [-2.36, 6.98, 27.36], [-0.4, 4.74, 48.86], [-1.68, 3.35, 47.31], [-0.4, 4.74, 45.77], [-0.74, 6.56, 42.74], [-2.02, 5.17, 41.19], [-0.74, 6.56, 39.65], [-2.04, 5.18, 36.54], [-0.29, 4.71, 35.0], [-2.04, 5.18, 33.45], [-0.21, 4.7, 30.46], [-1.5, 3.33, 28.92], [-0.22, 4.7, 27.37], [-3.43, 3.82, 48.86], [-0.81, 6.57, 47.31], [-3.43, 3.82, 45.77], [-3.77, 5.64, 42.74], [-5.05, 4.26, 41.19], [-3.77, 5.64, 39.65], [-5.07, 4.26, 36.54], [-3.32, 3.8, 35.0], [-5.07, 4.26, 33.45], [-3.25, 3.8, 30.46], [-0.62, 6.53, 28.91], [-3.25, 3.78, 27.38], [1.76, 2.44, 48.86], [0.49, 1.06, 47.31], [1.76, 2.44, 45.77], [1.42, 4.26, 42.74], [0.14, 2.88, 41.19], [1.42, 4.26, 39.65], [0.12, 2.88, 36.54], [1.88, 2.42, 35.0], [0.12, 2.88, 33.45], [1.94, 2.4, 30.42], [0.67, 1.02, 28.88], [1.95, 2.41, 27.34], [-1.27, 1.52, 48.86], [1.35, 4.27, 47.31], [-1.27, 1.52, 45.77], [-1.61, 3.34, 42.74], [1.01, 6.09, 41.19], [-1.61, 3.34, 39.65], [0.99, 6.1, 36.54], [-1.15, 1.5, 35.0], [0.99, 6.1, 33.45], [-1.08, 1.48, 30.44], [1.52, 4.24, 28.9], [-1.11, 1.51, 27.37], [-7.76, 8.41, 48.86], [-9.03, 7.03, 47.31], [-7.76, 8.41, 45.77], [-8.1, 10.23, 42.74], [-9.38, 8.85, 41.19], [-8.1, 10.23, 39.65], [-9.4, 8.85, 36.54], [-7.65, 8.39, 35.0], [-9.4, 8.85, 33.45], [-7.58, 8.39, 30.46], [-8.84, 6.99, 28.92], [-7.58, 8.38, 27.37], [-6.89, 11.62, 48.86], [-8.17, 10.24, 47.31], [-6.89, 11.62, 45.77], [0.56, 1.05, 42.74], [3.17, 3.8, 41.19], [0.56, 1.05, 39.65], [3.15, 3.8, 36.54], [-6.78, 11.6, 35.0], [3.15, 3.8, 33.45], [-6.72, 11.6, 30.44], [-7.98, 10.2, 28.89], [-6.68, 11.56, 27.36], [-5.59, 6.11, 48.86], [-2.98, 8.87, 47.31], [-5.59, 6.11, 45.77], [-5.93, 7.93, 42.74], [-7.21, 6.55, 41.19], [-5.94, 7.93, 39.65], [-7.23, 6.56, 36.54], [-5.48, 6.09, 35.0], [-7.23, 6.56, 33.45], [-5.41, 6.08, 30.44], [-2.8, 8.83, 28.89], [-5.44, 6.1, 27.36], [-4.73, 9.33, 48.86], [-6.0, 7.95, 47.31], [-4.73, 9.33, 45.77], [-8.96, 7.02, 42.74], [-6.35, 9.77, 41.19], [-8.97, 7.02, 39.65], [-6.37, 9.77, 36.54], [-4.62, 9.31, 35.0], [-6.37, 9.77, 33.45], [-4.54, 9.29, 30.46], [-5.83, 7.92, 28.92], [-4.55, 9.29, 27.38]], "relaxed_positions_A": [[-7.78, 8.09, 7.16], [-5.85, 10.85, 7.14], [-5.84, 10.48, 8.99], [-5.85, 8.7, 9.0], [-7.79, 10.84, 9.02], [-7.78, 8.25, 11.02], [-5.85, 10.82, 11.0], [-5.84, 10.5, 12.93], [-5.84, 8.71, 12.93], [-7.79, 10.81, 12.93], [-7.79, 8.28, 14.88], [-5.84, 10.81, 14.88], [-5.84, 10.5, 16.82], [-5.84, 8.71, 16.82], [-7.79, 10.81, 16.82], [-7.79, 8.28, 18.77], [-5.84, 10.81, 18.77], [-5.84, 10.5, 20.69], [-5.84, 8.73, 20.72], [-7.79, 10.81, 20.72], [-7.77, 8.36, 22.83], [-5.83, 10.79, 22.67], [-5.85, 10.53, 24.48], [-5.85, 8.76, 24.55], [-7.8, 10.77, 24.6], [-3.89, 3.96, 7.16], [-1.95, 6.71, 7.14], [-1.94, 6.35, 8.99], [-1.95, 4.57, 9.0], [-3.9, 6.71, 9.02], [-3.89, 4.12, 11.02], [-1.95, 6.69, 11.0], [-1.95, 6.36, 12.93], [-1.95, 4.58, 12.93], [-3.9, 6.68, 12.93], [-3.9, 4.15, 14.88], [-1.95, 6.68, 14.88], [-1.95, 6.36, 16.82], [-1.95, 4.58, 16.82], [-3.9, 6.68, 16.82], [-3.9, 4.15, 18.77], [-1.95, 6.68, 18.77], [-1.95, 6.36, 20.69], [-1.95, 4.59, 20.71], [-3.9, 6.68, 20.72], [-3.89, 4.21, 22.8], [-1.94, 6.65, 22.67], [-1.95, 6.38, 24.5], [-1.96, 4.62, 24.58], [-3.91, 6.65, 24.6], [-3.89, 8.09, 7.16], [-5.85, 6.71, 7.14], [-5.84, 6.35, 8.99], [-5.85, 4.57, 9.0], [-7.79, 6.71, 9.02], [-3.89, 8.25, 11.02], [-5.85, 6.69, 11.0], [-5.84, 6.36, 12.93], [-5.84, 4.58, 12.93], [-7.79, 6.68, 12.93], [-3.9, 8.28, 14.88], [-5.84, 6.68, 14.88], [-5.84, 6.36, 16.82], [-5.84, 4.58, 16.82], [-7.79, 6.68, 16.82], [-3.9, 8.28, 18.77], [-5.84, 6.68, 18.77], [-5.85, 6.36, 20.69], [-5.84, 4.59, 20.71], [-7.79, 6.67, 20.7], [-3.91, 8.33, 22.79], [-5.86, 6.65, 22.67], [-5.84, 6.35, 24.5], [-5.85, 4.59, 24.55], [-7.79, 6.66, 24.66], [-7.78, 12.23, 7.16], [1.95, 2.58, 7.14], [1.95, 2.21, 8.99], [-9.74, 8.7, 9.0], [-0.0, 2.58, 9.02], [-7.78, 12.38, 11.02], [1.94, 2.56, 11.0], [1.95, 2.23, 12.93], [-9.74, 8.71, 12.93], [0.0, 2.54, 12.93], [0.0, 0.02, 14.88], [1.95, 2.54, 14.88], [1.95, 2.23, 16.82], [-9.74, 8.71, 16.82], [0.0, 2.54, 16.82], [0.0, 0.02, 18.77], [1.95, 2.54, 18.77], [1.94, 2.22, 20.69], [-9.74, 8.72, 20.71], [-0.0, 2.54, 20.71], [-0.01, 0.07, 22.76], [1.93, 2.52, 22.66], [1.94, 2.23, 24.5], [-9.75, 8.74, 24.57], [-0.01, 2.53, 24.63], [0.01, 3.96, 7.16], [-1.95, 2.58, 7.14], [-1.94, 2.21, 8.99], [1.94, 4.57, 9.0], [-0.0, 6.71, 9.02], [0.01, 4.12, 11.02], [-1.95, 2.56, 11.0], [-1.95, 2.23, 12.93], [1.95, 4.58, 12.93], [0.0, 6.68, 12.93], [0.0, 4.15, 14.88], [-1.95, 2.54, 14.88], [-1.95, 2.23, 16.82], [1.95, 4.58, 16.82], [0.0, 6.68, 16.82], [0.0, 4.15, 18.77], [-1.95, 2.54, 18.77], [-1.95, 2.23, 20.69], [1.95, 4.59, 20.72], [-0.0, 6.68, 20.71], [-0.0, 4.21, 22.81], [-1.95, 2.52, 22.68], [-1.94, 2.22, 24.49], [1.94, 4.58, 24.53], [0.01, 6.64, 24.65], [-2.57, 7.06, 48.88], [-3.85, 5.68, 47.34], [-2.57, 7.06, 45.8], [-2.91, 8.88, 42.77], [-4.19, 7.5, 41.22], [-2.92, 8.88, 39.68], [-4.21, 7.5, 36.57], [-2.46, 7.04, 35.02], [-4.21, 7.5, 33.48], [-2.36, 7.01, 30.4], [-3.64, 5.63, 28.86], [-2.34, 7.0, 27.32], [-0.41, 4.77, 48.88], [-1.69, 3.38, 47.34], [-0.41, 4.77, 45.8], [-0.75, 6.59, 42.77], [-2.03, 5.2, 41.22], [-0.75, 6.59, 39.68], [-2.05, 5.21, 36.57], [-0.3, 4.74, 35.02], [-2.05, 5.21, 33.48], [-0.19, 4.72, 30.43], [-1.47, 3.35, 28.89], [-0.2, 4.72, 27.33], [-3.44, 3.85, 48.88], [-0.82, 6.6, 47.34], [-3.44, 3.85, 45.8], [-3.78, 5.67, 42.77], [-5.06, 4.28, 41.22], [-3.78, 5.67, 39.68], [-5.08, 4.29, 36.57], [-3.33, 3.83, 35.02], [-5.08, 4.29, 33.48], [-3.23, 3.81, 30.42], [-0.6, 6.55, 28.88], [-3.23, 3.8, 27.34], [1.75, 2.47, 48.88], [0.48, 1.09, 47.34], [1.75, 2.47, 45.8], [1.41, 4.29, 42.77], [0.14, 2.91, 41.22], [1.41, 4.29, 39.68], [0.11, 2.91, 36.57], [1.87, 2.45, 35.02], [0.11, 2.91, 33.48], [1.96, 2.42, 30.4], [0.69, 1.04, 28.85], [1.97, 2.43, 27.32], [-1.28, 1.55, 48.88], [1.34, 4.3, 47.34], [-1.28, 1.55, 45.8], [-1.62, 3.37, 42.77], [1.0, 6.12, 41.22], [-1.62, 3.37, 39.68], [0.98, 6.13, 36.57], [-1.16, 1.53, 35.02], [0.98, 6.13, 33.48], [-1.06, 1.5, 30.41], [1.55, 4.26, 28.87], [-1.09, 1.52, 27.34], [-7.77, 8.44, 48.88], [-9.04, 7.06, 47.34], [-7.77, 8.44, 45.8], [-8.11, 10.26, 42.77], [-9.39, 8.88, 41.22], [-8.11, 10.26, 39.68], [-9.41, 8.88, 36.57], [-7.66, 8.42, 35.02], [-9.41, 8.88, 33.48], [-7.56, 8.4, 30.43], [-8.82, 7.01, 28.89], [-7.56, 8.4, 27.33], [-6.9, 11.65, 48.88], [-8.18, 10.27, 47.34], [-6.9, 11.65, 45.8], [0.55, 1.07, 42.77], [3.17, 3.83, 41.22], [0.55, 1.08, 39.68], [3.14, 3.83, 36.57], [-6.79, 11.63, 35.02], [3.14, 3.83, 33.48], [-6.69, 11.62, 30.41], [-7.96, 10.22, 28.87], [-6.67, 11.59, 27.33], [-5.6, 6.14, 48.88], [-2.98, 8.89, 47.34], [-5.6, 6.14, 45.8], [-5.94, 7.96, 42.77], [-7.22, 6.58, 41.22], [-5.94, 7.96, 39.68], [-7.24, 6.59, 36.57], [-5.49, 6.12, 35.02], [-7.24, 6.59, 33.48], [-5.39, 6.1, 30.41], [-2.77, 8.85, 28.87], [-5.41, 6.12, 27.33], [-4.74, 9.36, 48.88], [-6.01, 7.98, 47.34], [-4.74, 9.36, 45.8], [-8.97, 7.04, 42.77], [-6.36, 9.8, 41.22], [-8.97, 7.05, 39.68], [-6.38, 9.8, 36.57], [-4.63, 9.34, 35.02], [-6.38, 9.8, 33.48], [-4.52, 9.31, 30.42], [-5.81, 7.94, 28.88], [-4.53, 9.31, 27.34]], "largest_force_eV_per_A": 0.061}, "run_times": ["structure search with the learned potential PET-MAD and D3 (233 atoms): 519 s on 16 vCPUs (AMD EPYC).", "r²SCAN+rVV10 potentials and edges of a bulk crystal in our DFT code, 2 runs (3 to 5 atoms): 4 to 9 s each on 16 vCPUs (AMD EPYC).", "HSE06 band edges of a bulk crystal in our DFT code, 2 runs (3 to 5 atoms): 10 to 17 s each on 16 vCPUs (AMD EPYC).", "r²SCAN+rVV10 relaxation of a slab in our DFT code, 5 runs (108 to 233 atoms): 80 to 2,118 s each on 16 vCPUs (AMD EPYC, Intel Xeon).", "r²SCAN+rVV10 single point of a slab in our DFT code, 5 runs (108 to 233 atoms): 64 to 863 s each on 16 vCPUs (AMD EPYC, Intel Xeon)."]}